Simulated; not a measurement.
{"property": "energy of slip along a plane", "host": "Pt", "host_structure": "fcc", "slip": "slip by 1/6[1 1 -2] on (1 1 1)", "condition": "−3% of normal strain", "series": ["The slip by 1/6[1 1 -2] on (1 1 1) in fcc Pt, by normal strain"], "definition": "It's the generalised stacking-fault energy: the excess over the perfect crystal, for each unit of area, as the crystal above a plane slips on that below. Its highest value is the unstable fault energy, and isn't a dislocation's Peierls barrier. On the straight path the atoms and the cell relax only along the normal. No atom relaxes along the vector, and the plane keeps its smallest cell, so a lower route may exist. The strain lies along the normal, with the plane's lattice held. Every functional's energy is at r²SCAN's constant normal stress, and counts the work done against that, which is most of the strain's effect, so their agreement on it says little.", "method": "r²SCAN, with plane waves and PAW, in a leaning periodic cell of 10 atoms with no vacuum, and one slip plane in its 22 Å. The learned potential PET-MAD mapped 77 shifts, up to 0.6 Å to either side of the straight path, in the unstrained neutral crystal. It found no route over 4% lower, and r²SCAN's top fell by under 2% when it was shaken and freed sideways. The plane waves faded out smoothly about a cutoff of 570 eV, with Gaussian smearing of 0.2 eV, and energies are taken to zero width. It was relaxed on 16×16×2 (generalised) k-points, and its energy is on 31×31×4 (generalised). The DFT code's search for lower electronic states ran on each final structure, and included magnetic ones. PBEsol, RPBE and LDA repeated the highest points and the end as single points on r²SCAN's structures, at 330, 330 and 330 eV. The structures were scaled by 0.994 for PBEsol, 1.013 for RPBE and 0.988 for LDA, which brings the pure host to that functional's own volume. There is no spin–orbit coupling, and no vibration or temperature. Neighbours are listed out to 3.40 Å, or to 1.22 times the nearest one's distance if that is more.", "known_errors": "The energy of slip hasn't been checked against measurements. Cells half as long again moved six curves' tops by 0.3% on average. A search on a wider grid, with about four times the points, found no lower unbroken path for any of 20 curves drawn at random. The effect of strain or of carriers hasn't been checked against measurements.", "geometry_r2SCAN": {"vector_in_the_printed_cells_ang": [1.394, 0.805, 0.0], "its_length_ang": 1.609, "gap_between_the_atomic_planes_ang": 2.207}, "straight_path": {"highest_energy_mJ_per_m2": {"r2SCAN": 457, "PBEsol": 449, "RPBE": 404, "LDA": 460}, "agreement": "The methods agree on the sign. They span 56, or 13% of their mean size.", "its_share_of_the_vector": 0.77, "steepest_slope_r2SCAN_GPa": 6.4, "curve_r2SCAN": {"share_of_the_vector": [0.1, 0.2, 0.3, 0.4, 0.5, 0.6, 0.7, 0.77, 0.8, 0.9, 1.0], "energy_mJ_per_m2": [42.6, 137, 237, 322, 387, 430, 453, 457, 456, 444, 435], "restoring_stress_GPa": [4.84, 6.4, 5.92, 4.69, 3.32, 1.97, 0.63, -0.24, -0.56, -1.04, 0.0], "expansion_along_the_normal_ang": [0.01, 0.04, 0.07, 0.09, 0.1, 0.1, 0.1, 0.09, 0.09, 0.07, 0.06], "shortest_distance_across_the_plane_ang": ["Pt–Pt 2.70", "Pt–Pt 2.68", "Pt–Pt 2.67", "Pt–Pt 2.67", "Pt–Pt 2.68", "Pt–Pt 2.68", "Pt–Pt 2.69", "Pt–Pt 2.70", "Pt–Pt 2.71", "Pt–Pt 2.73", "Pt–Pt 2.77"]}, "at_the_highest_point_r2SCAN": {"on_the_coarser_mesh_mJ_per_m2": 443, "nearest_inequivalent_atoms": [{"element": "Pt", "height_ang": -3.36, "neighbours_ang": "3 Pt at 2.726, 3 Pt at 2.747, 6 Pt at 2.787", "bader_charge_e": 0.01}, {"element": "Pt", "height_ang": -1.14, "neighbours_ang": "2 Pt at 2.704, 3 Pt at 2.747, 6 Pt at 2.787, 1 Pt at 3.016", "bader_charge_e": -0.01}], "cell_ang": [[2.787, 0.0, 0.0], [1.394, 2.414, 0.0], [-0.321, 1.424, 22.164]], "atoms_ang": ["Pt 1.394 0.805 1.059", "Pt 2.787 1.609 3.267", "Pt 1.394 2.414 5.472", "Pt 1.394 0.805 7.673", "Pt 2.787 1.609 9.899", "Pt 2.467 3.033 12.175", "Pt 2.467 1.424 14.401", "Pt 1.073 2.229 16.602", "Pt 2.467 3.033 18.807", "Pt 2.467 1.424 21.015"]}}, "energy_at_the_straight_path's_end_mJ_per_m2": {"r2SCAN": 435, "PBEsol": 408, "RPBE": 370, "LDA": 421}, "perfect_crystal_r2SCAN": {"space_group": "Fm-3m (225)", "unstrained_cell_to_which_the_indices_refer": {"a_ang": 3.942, "b_ang": 3.942, "c_ang": 3.942, "alpha": 90.0, "beta": 90.0, "gamma": 90.0}, "bulk_modulus_at_fixed_shape_and_sites_GPa": 271, "stress_xx_yy_zz_GPa_tension_positive": [-7.5, -7.5, -12.6], "atoms": [{"element": "Pt", "neighbours_ang": "6 Pt at 2.732, 6 Pt at 2.787", "bader_charge_e": 0.0}]}, "run_times": ["r²SCAN relaxation of the perfect crystal, in the DFT code (1 atoms): 16 s on 8 vCPUs (AMD EPYC).", "a search of paths of slip on the learned potential PET-MAD (6 atoms): 19 s on 16 vCPUs (AMD EPYC).", "r²SCAN single points of the perfect crystal, in the DFT code (10 atoms): 477 s on 8 vCPUs (AMD EPYC).", "r²SCAN relaxations and single points along a slip, in the DFT code, 2 runs (10 atoms): 708 to 5,148 s each on 16 vCPUs (Intel Xeon).", "r²SCAN relaxations and single points along a slip, in the DFT code, in which at least one calculation stopped for want of memory (10 atoms): 1,565 s on 16 vCPUs (Intel Xeon).", "PBEsol search for the perfect crystal's volume, in the DFT code (1 atoms): 5 s on 8 vCPUs (AMD EPYC).", "PBEsol single points on r²SCAN's structures, in the DFT code (10 atoms): 222 s on 16 vCPUs (Intel Xeon 6975P-C).", "RPBE search for the perfect crystal's volume, in the DFT code (1 atoms): 5 s on 8 vCPUs (AMD EPYC).", "RPBE single points on r²SCAN's structures, in the DFT code (10 atoms): 453 s on 16 vCPUs (Intel Xeon).", "LDA search for the perfect crystal's volume, in the DFT code (1 atoms): 4 s on 8 vCPUs (AMD EPYC).", "LDA single points on r²SCAN's structures, in the DFT code (10 atoms): 130 s on 16 vCPUs (AMD EPYC)."]}